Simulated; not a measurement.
{"formula": "BaGeB2Se6", "space_group": "P1", "property": "dielectric response", "method": {"name": "r²SCAN perturbation theory, at 0 K", "program": "dft", "known_error": "In our tests against measurements, in r²SCAN, electronic permittivities of main-group and closed-shell compounds were typically 4% too high (65 crystals), and static ones under 20 were 4% off (85, mostly measured at room temperature)."}, "notes": ["The indices and the reflectance, at normal incidence, hold well below the gap and above the vibrations, and the polarisability is by Clausius and Mossotti's relation. A single permittivity is a mean over directions, and the single index and the reflectance follow from the mean electronic permittivity. The principal indices are listed lowest first, and the birefringence is their spread.", "Tensors have x along a and y in the plane of a and b, and a Born tensor is that of the atom at its site's listed position, with a row for each direction of the field. An element's sites are numbered in the structure's order.", "The listed frequencies are harmonic, at Γ and transverse, with each degenerate set given once. Stability away from Γ wasn't calculated.", "The static permittivity is for a cell that keeps its shape, so it leaves out any part from a piezoelectric strain.", "The remaining notes are on the crystal's structure and ground state.", "The gap in r²SCAN is typically 20 to 30% too narrow, by our tests."], "caution": "Some of these results are doubtful; see the notes after them.", "structure": {"cell": {"a": 6.151, "b": 6.289, "c": 6.422, "alpha": 102.78, "beta": 98.16, "gamma": 100.88}, "sites": [["Ba", "1a", 0, 0, 0], ["Ge", "1a", 0.4555, 0.2016, 0.5928], ["B", "1a", 0.185, 0.6051, 0.4301], ["B", "1a", 0.6118, 0.4665, 0.1904], ["Se", "1a", 0.1144, 0.3165, 0.5376], ["Se", "1a", 0.3106, 0.565, 0.1492], ["Se", "1a", 0.3901, 0.8558, 0.6922], ["Se", "1a", 0.5648, 0.1526, 0.2479], ["Se", "1a", 0.7351, 0.4302, 0.8992], ["Se", "1a", 0.8817, 0.7108, 0.3939]], "relaxed_in": "r²SCAN", "starting_structure": "a guess, made by putting other elements into another crystal's structure, and relaxing or resizing it with learned potentials"}, "values": {"static_permittivity": 11.7, "electronic_permittivity": 6.81, "ionic_permittivity": 4.85, "refractive_index": 2.61, "principal_refractive_indices": [2.535, 2.574, 2.715], "birefringence": 0.18, "reflectance_below_the_gap": 0.199, "electronic_polarisability_Å3_per_formula_unit": 36.8, "static_permittivity_tensor": [[10.6, 0.3, 1.2], [0.3, 11.7, 0.3], [1.2, 0.3, 12.7]], "electronic_permittivity_tensor": [[6.59, 0.08, 0.34], [0.08, 6.61, 0.04], [0.34, 0.04, 7.21]], "born_charges_e": [{"site": "Ba", "mean": 3.07, "tensor": [[3.03, 0.05, 0.11], [0.13, 3.09, 0.12], [-0.03, 0.26, 3.11]]}, {"site": "Ge", "mean": 2.58, "tensor": [[2.33, 0, -0.21], [-0.38, 2.57, -0.63], [0.44, 0.34, 2.85]]}, {"site": "B1", "mean": 1.64, "tensor": [[1.42, -0.41, -0.21], [0.55, 1.76, 0.45], [0.13, -0.17, 1.75]]}, {"site": "B2", "mean": 1.55, "tensor": [[1.69, 0.24, 0.43], [-0.09, 1.51, 0.06], [-0.45, -0.55, 1.46]]}, {"site": "Se1", "mean": -1.42, "tensor": [[-1.04, 0.14, 0.06], [0.05, -1.87, 0.18], [-0.04, 0.15, -1.35]]}, {"site": "Se2", "mean": -1.45, "tensor": [[-1.75, 0.2, 0.13], [0.06, -1.34, -0.14], [0.11, 0.04, -1.24]]}, {"site": "Se3", "mean": -1.5, "tensor": [[-1.37, -0.03, -0.09], [-0.27, -1.56, -0.28], [-0.37, -0.46, -1.57]]}, {"site": "Se4", "mean": -1.5, "tensor": [[-1.7, -0.07, 0.12], [0.08, -1.25, 0.2], [0.19, 0.13, -1.54]]}, {"site": "Se5", "mean": -1.39, "tensor": [[-1.08, -0.13, 0.1], [-0.01, -1.53, 0.23], [0.07, 0.27, -1.54]]}, {"site": "Se6", "mean": -1.6, "tensor": [[-1.52, 0.01, -0.44], [-0.13, -1.36, -0.19], [-0.04, -0.01, -1.93]]}], "infrared_active_frequencies_cm-1": [56, 65, 69, 90, 97, 105, 108, 111, 120, 139, 150, 157, 165, 180, 187, 217, 226, 234, 265, 277, 292, 513, 521, 543, 566, 594, 622], "permittivity_that_each_adds": [0.91, 1.42, 0.62, 0.16, 0.18, 0.08, 0.17, 0.04, 0.05, 0.27, 0.1, 0.01, 0.01, 0.03, 0.02, 0.01, 0.02, 0.0, 0.13, 0.11, 0.1, 0.04, 0.14, 0.04, 0.1, 0.05, 0.04], "other_optical_frequencies_cm-1": [], "highest_polar_longitudinal_frequency_cm-1": 628}, "ground_state": {"method": "r²SCAN", "program": "dft", "energy_above_hull_meV_per_atom": 0, "magnetic_order": "none"}, "notes_on_the_results": {"notes": ["The k-mesh may be coarse for the vibrations. It wasn't refined further, since a small error in their forces would change the static permittivity by under 4%.", "Of the 4.85 that the ions add to the mean permittivity, 1.42 comes from the vibration at 65 cm⁻¹ (kinetic energy 74% Ba and 22% Se), 0.91 from that at 56 cm⁻¹ (69% Ba and 25% Se) and 0.62 from that at 69 cm⁻¹ (65% Ba and 29% Se). The polar vibrations' mean frequency, weighted by what each adds and taken over inverse squares, is 76 cm⁻¹.", "The lowest optical vibration's kinetic energy is 69% Ba and 25% Se, and the highest one's 95% B."]}, "run_times": {"this_property": ["r²SCAN DFPT Γ-point phonons, permittivity and Born charges with their ground state (10 atoms, 80 k-points, further k-points of its own for the field's response): 66 s on 16 vCPUs (AMD EPYC)."]}}